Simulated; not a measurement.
{"property": "how strain changes a point defect's energies", "host": "diamond", "formula": "C", "defect": "Au on a site of C", "symbol": "Au_C", "method": "Plane-wave PAW DFT, in a supercell of 256 sites with one k-point away from Γ, Gaussian smearing of 0.01 eV and no symmetry, at 0 K and without vibrations, dispersion or spin–orbit coupling. Each charge starts from its own lowest site, structure and spin, which a search of many sites, rebonded shapes and random moves had found in r²SCAN and HSE06, without strain. Other low shapes or spins were tried again here, and any that came lower was taken. HSE06 relaxed the atoms to 0.005 eV/Å without strain, and to 0.01 at each strain of the series. DD-r²SCAN and r²SCAN each moved the atoms again, without strain. Each method has its own lattice and elastic constants, and its cutoff's middle is 390 eV in HSE06, 450 eV in DD-r²SCAN and 450 eV in r²SCAN. DD-r²SCAN is a dielectric-dependent global hybrid on r²SCAN, whose 17.3% of exact exchange is the inverse of r²SCAN's optical permittivity. G₀W₀ gives only the slope of the host's gap, on r²SCAN's orbitals and lattice and among 6×6×6 k-points. Each relaxed cell was searched for lower electronic states, with an open shell's net spin held. A strained one starts from the unstrained structure and magnetic order, so another form may come lower under strain. Dipoles come from the stress less the perfect supercell's, averaged over the defect's own symmetry. Charged formation energies have Kumagai and Oba's correction, with r²SCAN's static permittivity and its slope in the strain. Their dipoles take the band edge's own slope, in place of the program's estimated offset.", "known_error": "Against measurements, and as a share of their mean size, HSE06 missed the volumes of 12 dopants in Si, Ge, GaAs and diamond by 20% on average, the pressure shifts of 16 levels in Si, Ge, GaAs and InP by 19%, and the traceless dipoles of 6 defects in Si and diamond by 26%, with every clear sign right. Most of those levels' shifts are largely the band's own. No other host was checked, and so no oxide or nitride.", "definitions": "Strain and stress are positive in tension. The conventional cell's a lies along x and its b in the plane of x and y, and tensors are listed as xx, yy, zz, yz, xz and xy. The elastic dipole is minus the formation energy's slope in the strain, with the atoms' chemical potentials fixed. The relaxation volume is that energy's slope in the pressure, where 1 Å³ is 6.24 meV/GPa. It's the crystal's change of volume at a fixed number of sites. An atom's listed neighbours are only its nearest, and may leave out bonds that are over about a tenth longer. A charged defect's values depend on where its electrons go, and have the Fermi level tied to the valence band's top unless they name the conduction band. Where a strain splits either edge, dipoles and slopes take its mean, while the series takes the highest valence state and the lowest conduction one. Under biaxial strain the crystal is a film on the named plane with a free face, and under uniaxial stress a bar along the named direction with free sides, both by linear elasticity. Planes or directions that are alike in HSE06 are listed apart where another method tells them apart. They may be alike only by chance. Otherwise that method's state has less symmetry, or a slight distortion was averaged away in HSE06, and then which of them is singled out is arbitrary. Slopes are for the printed orientation under each equivalent plane or direction. The series takes at each sign the one that lowers the energy most, as if the defect could turn. Each charge is oriented and turned by itself, so the difference of two charges' printed slopes needn't be a level's.", "notes": ["At the charge +1: Another spin lay close in the search, so the spin is uncertain.", "At the charge -1: Another spin lay close in the search, so the spin is uncertain.", "By the search it can also take the charge -2 and +2, at which it wasn't strained.", "In r²SCAN the dipole of the charge -1 has other axes than in HSE06, so that state has turned or taken another distortion.", "At a biaxial strain of -1% in HSE06, the charge -1 may have changed its form, as its energy is 24 meV lower than the stresses account for.", "At a biaxial strain of +1% in HSE06, the charge -1 may have changed its form, as its energy is 43 meV lower than the stresses account for.", "At a uniaxial strain of +1% in HSE06, the charge -1 may have changed its form, as its energy is 45 meV lower than the stresses account for."], "host_crystal": {"space_group": "Fd-3m", "a_b_c_Å": {"HSE06": [3.545, 3.545, 3.545], "DD-r²SCAN": [3.546, 3.546, 3.546], "r²SCAN": [3.56, 3.56, 3.56]}, "volume_per_atom_Å3": {"HSE06": 5.57, "DD-r²SCAN": 5.57, "r²SCAN": 5.64}, "bulk_modulus_GPa": {"HSE06": 471, "DD-r²SCAN": 471, "r²SCAN": 451}, "elastic_constants_in_HSE06_GPa": {"C11": 1138, "C12": 137, "C44": 609}, "band_gap_eV": {"HSE06": 5.33, "DD-r²SCAN": 5.62, "r²SCAN": 4.36}, "gap_under_pressure_meV_per_GPa": {"HSE06": 5.3, "DD-r²SCAN": 5.4, "r²SCAN": 5.1, "G₀W₀": 6.2}, "dipole_to_add_per_unit_charge_for_the_conduction_band_in_HSE06_eV": [2.5, 2.5, 2.5, 0.0, 0.0, 0.0]}, "states": [{"charge": 1, "net_spin_μB": 2, "structure_in_HSE06": {"point_group_within_0.04_Å": "3m", "in_words": "One Au has 4 C at 1.89 Å, and lies on a site of C, which in the perfect crystal has 4 neighbours at a mean 1.53 Å. The host's other largest moves are C by 0.38 Å, C by 0.38 Å and C by 0.38 Å. The largest moments, in μB, are 0.46 on Au, 0.25 on C, 0.25 on C and 0.25 on C.", "nearest_atoms_Å": ["Au 0.00 0.00 0.00", "C 1.09 -1.09 -1.09", "C -1.05 1.05 -1.18", "C -1.05 -1.18 1.05", "C 1.18 1.05 1.05"]}, "Bader_charges_and_volumes_in_HSE06": "Au +0.48 e and 12.2 Å³", "elastic_dipole_eV": {"HSE06": [43.3, 43.3, 43.3, -4.8, 4.8, 4.8], "DD-r²SCAN": [44.0, 44.0, 44.0, -4.8, 4.8, 4.8], "r²SCAN": [43.1, 43.1, 43.1, -4.5, 4.5, 4.5]}, "relaxation_volume_Å3": {"HSE06": 14.7, "DD-r²SCAN": 15.0, "r²SCAN": 15.3}, "relaxation_volume_with_the_Fermi_level_at_the_conduction_band_Å3": {"HSE06": 15.6, "DD-r²SCAN": 15.8, "r²SCAN": 16.1}, "slopes_of_the_formation_energy": {"meV_per_%_of_biaxial_strain": {"(0 0 1), (0 1 0), (1 0 0)": {"HSE06": -762, "DD-r²SCAN": -782, "r²SCAN": -769}}, "meV_per_%_of_strain_under_uniaxial_stress": {"[1 1 0], [1 0 1], [0 1 -1]": {"HSE06": -425, "DD-r²SCAN": -435, "r²SCAN": -425}, "[1 -1 0], [1 0 -1], [0 1 1]": {"HSE06": -329, "DD-r²SCAN": -339, "r²SCAN": -334}}}}, {"charge": 0, "net_spin_μB": 3, "structure_in_HSE06": {"point_group_within_0.04_Å": "-43m", "in_words": "One Au has 4 C at 1.90 Å, and lies on a site of C, which in the perfect crystal has 4 neighbours at a mean 1.53 Å. The host's other largest moves are C by 0.36 Å, C by 0.36 Å, C by 0.36 Å and C by 0.36 Å. The largest moments, in μB, are 0.76 on Au, 0.27 on C, 0.27 on C and 0.27 on C.", "nearest_atoms_Å": ["Au 0.00 0.00 0.00", "C 1.10 -1.10 -1.10", "C -1.10 1.10 -1.10", "C -1.10 -1.10 1.10", "C 1.10 1.10 1.10"]}, "Bader_charges_and_volumes_in_HSE06": "Au +0.41 e and 12.3 Å³", "elastic_dipole_eV": {"HSE06": [44.9, 44.9, 44.9, 0.0, 0.0, 0.0], "DD-r²SCAN": [45.5, 45.5, 45.5, 0.0, 0.0, 0.0], "r²SCAN": [44.5, 44.5, 44.5, 0.0, 0.0, 0.0]}, "relaxation_volume_Å3": {"HSE06": 15.3, "DD-r²SCAN": 15.5, "r²SCAN": 15.8}, "slopes_of_the_formation_energy": {"meV_per_%_of_biaxial_strain": {"(0 0 1), (0 1 0), (1 0 0)": {"HSE06": -789, "DD-r²SCAN": -810, "r²SCAN": -794}}, "meV_per_%_of_strain_under_uniaxial_stress": {"[1 1 0], [1 -1 0], [1 0 -1], [0 1 1], [1 0 1], [0 1 -1]": {"HSE06": -391, "DD-r²SCAN": -401, "r²SCAN": -392}}}}, {"charge": -1, "net_spin_μB": 2, "structure_in_HSE06": {"point_group_within_0.04_Å": "3m", "in_words": "One Au has 4 C at 1.89 to 1.90 Å, and lies on a site of C, which in the perfect crystal has 4 neighbours at a mean 1.53 Å. The host's other largest moves are C by 0.43 Å, C by 0.34 Å, C by 0.34 Å and C by 0.34 Å. The largest moments, in μB, are 0.55 on Au, 0.23 on C, 0.23 on C and 0.22 on C.", "nearest_atoms_Å": ["Au 0.00 0.00 0.00", "C 1.09 -1.09 -1.09", "C -1.14 1.14 -1.01", "C -1.14 -1.01 1.14", "C 1.01 1.14 1.14"]}, "Bader_charges_and_volumes_in_HSE06": "Au +0.33 e and 12.4 Å³", "elastic_dipole_eV": {"HSE06": [46.5, 46.5, 46.5, 4.9, -4.9, -4.9], "DD-r²SCAN": [47.3, 47.3, 47.3, 4.9, -4.9, -4.9], "r²SCAN": [48.7, 40.9, 48.7, 0.0, -8.2, 0.0]}, "relaxation_volume_Å3": {"HSE06": 15.8, "DD-r²SCAN": 16.1, "r²SCAN": 16.4}, "relaxation_volume_with_the_Fermi_level_at_the_conduction_band_Å3": {"HSE06": 15.0, "DD-r²SCAN": 15.2, "r²SCAN": 15.6}, "slopes_of_the_formation_energy": {"meV_per_%_of_biaxial_strain": {"(0 0 1), (1 0 0)": {"HSE06": -818, "DD-r²SCAN": -840, "r²SCAN": -791}, "(0 1 0)": {"HSE06": -818, "DD-r²SCAN": -840, "r²SCAN": -885}}, "meV_per_%_of_strain_under_uniaxial_stress": {"[1 1 0], [1 0 1], [0 1 -1]": {"HSE06": -356, "DD-r²SCAN": -366, "r²SCAN": -378}, "[1 -1 0], [0 1 1]": {"HSE06": -454, "DD-r²SCAN": -466, "r²SCAN": -391}, "[1 0 -1]": {"HSE06": -454, "DD-r²SCAN": -466, "r²SCAN": -520}}}}], "levels": [{"transition": "(+1/0)", "above_the_valence_band_eV": {"HSE06": 1.7, "DD-r²SCAN": 1.79, "r²SCAN": 1.28}, "growth_of_its_distance_from_the_valence_band_meV_per_GPa": {"HSE06": 3, "DD-r²SCAN": 3, "r²SCAN": 3}, "growth_of_its_distance_from_the_conduction_band_meV_per_GPa": {"HSE06": 2, "DD-r²SCAN": 2, "r²SCAN": 2}}, {"transition": "(0/-1)", "above_the_valence_band_eV": {"HSE06": 3.48, "DD-r²SCAN": 3.69, "r²SCAN": 3.02}, "growth_of_its_distance_from_the_valence_band_meV_per_GPa": {"HSE06": 3, "DD-r²SCAN": 4, "r²SCAN": 4}, "growth_of_its_distance_from_the_conduction_band_meV_per_GPa": {"HSE06": 2, "DD-r²SCAN": 2, "r²SCAN": 2}}], "agreement_of_the_methods": "Each of the defect's volumes and slopes has 3 methods. Of the 15 that aren't close to zero, they agree on every sign, and their range is a median 3% of the largest size. They agree on the order of the charges' volumes.", "series_in_HSE06": {"hydrostatic_pressure": {"volume_change_%": [-1.5, 0.0, 1.5], "pressure_GPa": [7.27, 0.0, -6.85], "band_gap_eV": [5.365, 5.327, 5.29], "charge_+1": {"change_in_formation_energy_meV": [658, 0, -640], "the_same_at_the_conduction_band_meV": [697, 0, -677], "mean_distance_from_Au_to_its_4_nearest_C_Å": [1.884, 1.892, 1.899]}, "charge_0": {"change_in_formation_energy_meV": [682, 0, -664], "mean_distance_from_Au_to_its_4_nearest_C_Å": [1.891, 1.898, 1.905]}, "charge_-1": {"change_in_formation_energy_meV": [706, 0, -688], "mean_distance_from_Au_to_its_4_nearest_C_Å": [1.893, 1.9, 1.907]}, "(+1/0)_above_the_valence_band_eV": [1.719, 1.696, 1.672], "(0/-1)_above_the_valence_band_eV": [3.505, 3.48, 3.456]}, "biaxial_strain_on_(0 0 1)_unless_another_is_named": {"strain_%": [-2.0, -1.0, 0.0, 1.0, 2.0], "stress_GPa": [-26.75, -12.89, 0.0, 11.97, 23.08], "volume_change_per_unit_strain": 1.76, "band_gap_eV": [5.068, 5.2, 5.327, 4.951, 4.59], "rise_of_the_valence_top_beyond_its_mean_slope_meV": [146, 69, 0, 130, 254], "what_spin–orbit_coupling_would_add_to_that_rise_meV": [0, 0, 0, -5, -5], "charge_+1": {"change_in_formation_energy_meV": [1620, 812, 0, -669, -1394], "the_same_at_the_conduction_band_meV": [1361, 685, 0, -1045, -2131], "mean_distance_from_Au_to_its_4_nearest_C_Å": [1.875, 1.883, 1.892, 1.898, 1.906]}, "charge_0": {"change_in_formation_energy_meV": [1609, 797, 0, -782, -1548], "mean_distance_from_Au_to_its_4_nearest_C_Å": [1.882, 1.89, 1.898, 1.907, 1.915]}, "charge_-1": {"change_in_formation_energy_meV": [1355, 691, 0, -1013, -1996], "mean_distance_from_Au_to_its_4_nearest_C_Å": [1.883, 1.891, 1.9, 1.907, 1.915]}, "(+1/0)_above_the_valence_band_eV": [1.684, 1.68, 1.696, 1.583, 1.542], "(0/-1)_above_the_valence_band_eV": [3.226, 3.374, 3.48, 3.248, 3.032]}, "uniaxial_stress_along_[1 1 0]_unless_another_is_named": {"strain_%": [-1.0, 0.0, 1.0], "stress_GPa": [-12.67, 0.0, 11.93], "volume_change_per_unit_strain": 0.87, "band_gap_eV": [5.246, 5.327, 5.129], "rise_of_the_valence_top_beyond_its_mean_slope_meV": [52, 0, 63], "what_spin–orbit_coupling_would_add_to_that_rise_meV": [-4, 0, -4], "charge_+1": {"direction": ["[1 -1 0]", null, "[1 1 0]"], "change_in_formation_energy_meV": [362, 0, -361], "the_same_at_the_conduction_band_meV": [281, 0, -559], "mean_distance_from_Au_to_its_4_nearest_C_Å": [1.887, 1.892, 1.896]}, "charge_0": {"change_in_formation_energy_meV": [392, 0, -389], "mean_distance_from_Au_to_its_4_nearest_C_Å": [1.894, 1.898, 1.902]}, "charge_-1": {"direction": ["[1 1 0]", null, "[1 -1 0]"], "change_in_formation_energy_meV": [289, 0, -593], "mean_distance_from_Au_to_its_4_nearest_C_Å": [1.895, 1.9, 1.903]}, "(+1/0)_above_the_valence_band_eV": [1.725, 1.696, 1.667], "(0/-1)_above_the_valence_band_eV": [3.377, 3.48, 3.277]}}, "run_times": ["r²SCAN relaxation and search for lower states of the perfect supercell, in the DFT code (256 atoms): 114 s on 8 vCPUs (AMD EPYC).", "r²SCAN relaxation, in the DFT code, 4 runs (256 atoms): 50 to 209 s each on 8 vCPUs (AMD EPYC, AMD EPYC 9755, Intel Xeon).", "HSE06 relaxation and search for lower states of the perfect supercell, in the DFT code (256 atoms): 571 s on 8 vCPUs (AMD EPYC).", "HSE06 relaxation, in the DFT code, 4 runs (256 atoms): 12 to 18 s each on one H100.", "HSE06 relaxation and search for lower states, in the DFT code, 4 runs (256 atoms): 33 to 42 s each on one H100.", "HSE06 relaxations and searches for lower states under strain of the perfect supercell, in the DFT code, 2 runs (256 atoms): 35 to 40 s each on one H200.", "HSE06 relaxations and searches for lower states under strain of the perfect supercell, in the DFT code, 2 runs (256 atoms): 37 to 60 s each on one H100.", "HSE06 relaxations and searches for lower states under strain, in the DFT code, 3 runs (256 atoms): 136 to 221 s each on one H100.", "DD-r²SCAN relaxation and search for lower states of the perfect supercell, in the DFT code (256 atoms): 37 s on one H200.", "DD-r²SCAN relaxation and search for lower states, in the DFT code, 3 runs (256 atoms): 44 to 47 s each on one H100.", "r²SCAN relaxation and search for lower states, in the DFT code, 3 runs (256 atoms): 235 to 299 s each on 8 vCPUs (AMD EPYC, Intel Xeon)."]}